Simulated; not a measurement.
{"property": "how strain changes a point defect's energies", "host": "germanium", "formula": "Ge", "defect": "Bi on a site of Ge paired with In on a site of Ge", "symbol": "Bi_Ge–In_Ge", "method": "Plane-wave PAW DFT, in a supercell of 256 sites with one k-point away from Γ, Gaussian smearing of 0.01 eV and no symmetry, at 0 K and without vibrations, dispersion or spin–orbit coupling. Each charge starts from its own lowest site, structure and spin, which a search of many sites, rebonded shapes and random moves had found in r²SCAN and HSE06, without strain and with an older build. HSE06 relaxed the atoms to 0.005 eV/Å without strain, and to 0.01 at each strain of the series. DD-r²SCAN and r²SCAN each moved the atoms again, without strain. Each method has its own lattice and elastic constants, and its cutoff's middle is 390 eV in HSE06, 450 eV in DD-r²SCAN and 450 eV in r²SCAN. DD-r²SCAN is a dielectric-dependent global hybrid on r²SCAN, whose 5.8% of exact exchange is the inverse of r²SCAN's optical permittivity. Each relaxed cell was searched for lower electronic states. A strained one starts from the unstrained structure and magnetic order, so another form may come lower under strain. Dipoles come from the stress less the perfect supercell's, averaged over the defect's own symmetry.", "known_error": "Against measurements, and as a share of their mean size, HSE06 missed the volumes of 12 dopants in Si, Ge, GaAs and diamond by 20% on average, the pressure shifts of 16 levels in Si, Ge, GaAs and InP by 19%, and the traceless dipoles of 6 defects in Si and diamond by 26%, with every clear sign right. Most of those levels' shifts are largely the band's own. No other host was checked, and so no oxide or nitride.", "definitions": "Strain and stress are positive in tension. The conventional cell's a lies along x and its b in the plane of x and y, and tensors are listed as xx, yy, zz, yz, xz and xy. The elastic dipole is minus the formation energy's slope in the strain, with the atoms' chemical potentials fixed. The relaxation volume is that energy's slope in the pressure, where 1 Å³ is 6.24 meV/GPa. It's the crystal's change of volume at a fixed number of sites. An atom's listed neighbours are only its nearest, and may leave out bonds that are over about a tenth longer. Germanium's gap and conduction edge are taken at L, as in the real crystal, though a method can put Γ lower. Under biaxial strain the crystal is a film on the named plane with a free face, and under uniaxial stress a bar along the named direction with free sides, both by linear elasticity. Slopes are for the printed orientation under each equivalent plane or direction. The series takes at each sign the one that lowers the energy most, as if the defect could turn.", "notes": ["In this host relaxation volumes, and the slopes that follow from them, depend on the supercell's size. In r²SCAN a larger supercell changed 9 of 13 tested states' relaxation volumes in this host by 12 to 36%."], "host_crystal": {"space_group": "Fd-3m", "a_b_c_Å": {"HSE06": [5.686, 5.686, 5.686], "DD-r²SCAN": [5.667, 5.667, 5.667], "r²SCAN": [5.676, 5.676, 5.676]}, "volume_per_atom_Å3": {"HSE06": 22.98, "DD-r²SCAN": 22.75, "r²SCAN": 22.86}, "bulk_modulus_GPa": {"HSE06": 72, "DD-r²SCAN": 74, "r²SCAN": 72}, "elastic_constants_in_HSE06_GPa": {"C11": 128, "C12": 44, "C44": 68}, "band_gap_eV": {"HSE06": 0.74, "DD-r²SCAN": 0.67, "r²SCAN": 0.43}, "gap_under_pressure_meV_per_GPa": {"HSE06": 50.6, "DD-r²SCAN": 48.3, "r²SCAN": 46.5}}, "states": [{"charge": 0, "net_spin_μB": 0, "structure_in_HSE06": {"point_group_within_0.04_Å": "3m", "in_words": "One In has 3 Ge at 2.55 Å and 1 Bi at 2.82 Å, and lies 0.34 Å from a site of Ge, which in the perfect crystal has 4 neighbours at a mean 2.46 Å. One Bi has 3 Ge at 2.67 Å and 1 In at 2.82 Å, and lies on a site of Ge, which in the perfect crystal has 4 neighbours at a mean 2.46 Å.", "nearest_atoms_Å": ["In -0.81 0.81 -0.81", "Bi 0.81 -0.81 0.81", "Ge -2.14 -0.90 -2.15", "Ge 0.90 2.14 -2.14", "Ge -2.14 2.14 0.90", "Ge -0.72 -2.36 2.36", "Ge 2.36 0.72 2.36", "Ge 2.36 -2.36 -0.72"]}, "Bader_charges_and_volumes_in_HSE06": "In +0.42 e and 24.3 Å³; Bi -0.09 e and 33.7 Å³", "elastic_dipole_eV": {"HSE06": [11.9, 11.9, 11.9, 0.4, -0.4, 0.4], "DD-r²SCAN": [12.4, 12.4, 12.4, 0.4, -0.4, 0.4], "r²SCAN": [12.2, 12.2, 12.2, 0.4, -0.4, 0.4]}, "relaxation_volume_Å3": {"HSE06": 26.4, "DD-r²SCAN": 26.8, "r²SCAN": 27.2}, "slopes_of_the_formation_energy": {"meV_per_%_of_biaxial_strain": {"(0 0 1), (0 1 0), (1 0 0)": {"HSE06": -156, "DD-r²SCAN": -161, "r²SCAN": -159}}, "meV_per_%_of_strain_under_uniaxial_stress": {"[1 1 0], [1 0 -1], [0 1 1]": {"HSE06": -80, "DD-r²SCAN": -84, "r²SCAN": -82}, "[1 -1 0], [1 0 1], [0 1 -1]": {"HSE06": -72, "DD-r²SCAN": -75, "r²SCAN": -73}}}}], "agreement_of_the_methods": "Each of the defect's volumes and slopes has 3 methods. Of the 4 that aren't close to zero, they agree on every sign, and their range is a median 4% of the largest size.", "series_in_HSE06": {"hydrostatic_pressure": {"volume_change_%": [-1.5, 0.0, 1.5], "pressure_GPa": [1.13, 0.0, -1.04], "band_gap_eV": [0.796, 0.74, 0.686], "charge_0": {"change_in_formation_energy_meV": [182, 0, -176], "mean_distance_from_In_to_its_3_nearest_Ge_Å": [2.536, 2.547, 2.558], "mean_distance_from_Bi_to_its_3_nearest_Ge_Å": [2.662, 2.673, 2.685]}}, "biaxial_strain_on_(0 0 1)_unless_another_is_named": {"strain_%": [-2.0, -1.0, 0.0, 1.0, 2.0], "stress_GPa": [-3.05, -1.47, 0.0, 1.36, 2.62], "volume_change_per_unit_strain": 1.3, "band_gap_eV": [0.715, 0.735, 0.74, 0.598, 0.45], "charge_0": {"change_in_formation_energy_meV": [312, 156, 0, -155, -309], "mean_distance_from_In_to_its_3_nearest_Ge_Å": [2.529, 2.538, 2.547, 2.557, 2.567], "mean_distance_from_Bi_to_its_3_nearest_Ge_Å": [2.654, 2.663, 2.673, 2.683, 2.693]}}, "uniaxial_stress_along_[1 1 0]_unless_another_is_named": {"strain_%": [-1.0, 0.0, 1.0], "stress_GPa": [-1.42, 0.0, 1.35], "volume_change_per_unit_strain": 0.64, "band_gap_eV": [0.639, 0.74, 0.616], "charge_0": {"direction": ["[1 -1 0]", null, "[1 1 0]"], "change_in_formation_energy_meV": [71, 0, -80], "mean_distance_from_In_to_its_3_nearest_Ge_Å": [2.544, 2.547, 2.553], "mean_distance_from_Bi_to_its_3_nearest_Ge_Å": [2.67, 2.673, 2.679]}}}, "run_times": ["HSE06 relaxation and search for lower states of the perfect supercell, in the DFT code (256 atoms): 84 s on one H200.", "HSE06 relaxation and search for lower states, in the DFT code (256 atoms): 92 s on one H100.", "HSE06 relaxations and searches for lower states under strain of the perfect supercell, in the DFT code, 4 runs (256 atoms): 146 to 266 s each on one H200.", "HSE06 relaxations and searches for lower states under strain, in the DFT code (256 atoms): 673 s on one H100.", "DD-r²SCAN relaxation and search for lower states of the perfect supercell, in the DFT code (256 atoms): 108 s on one H200.", "DD-r²SCAN relaxation and search for lower states, in the DFT code (256 atoms): 107 s on one H100.", "r²SCAN relaxation and search for lower states of the perfect supercell, in the DFT code (256 atoms): 252 s on 32 vCPUs (AMD EPYC).", "r²SCAN relaxation and search for lower states, in the DFT code (256 atoms): 487 s on 32 vCPUs (AMD EPYC 9755)."]}